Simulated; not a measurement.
{"material": "P2₁/c SrNb₂O₆(101) on Pmc2₁ InGaN₂(110) [wurtzite (10-10)]", "family": "junctions of semiconductors and insulators", "design": {"substrate": "InGaN2", "film": "SrNb2O6", "fit": 1}, "method": "One abrupt interface between two stoichiometric slabs in vacuum, at 0 K, with the film strained to the substrate. Indices are on the axes of each space group's standard setting. Each crystal was relaxed beforehand in r²SCAN+rVV10 in VASP. The learned potential PET-MAD ranked its faces and endings, and with D3 chose the arrangement, and but for magnetic metals and some other magnets set the film's thinning and inner displacements and each slab's far face, which DFT holds as they are. r²SCAN+rVV10 in our DFT code (PAW, 480 eV, dipole correction) relaxed up to 6 Å on each side of the interface, and the same atoms of each slab alone, for up to three pairs of endings. The values are those of the pair with the highest work of separation less the cost of its two cuts, which is the potential's less what the bare slabs gain in DFT. Band edges are those of the unstrained bulk crystals in HSE06, plus any spin–orbit shift from r²SCAN in VASP, lined up by the atoms' potentials in each slab's middle, and followed to the interface along any field there.", "check_against_measurements": {"summary": "The valence offsets were compared with published measurements on 103 pairs, whatever face was measured, and the conduction offsets on 40, many of them derived from measured gaps. They were 0.91 and 0.93 eV off (root mean square). Half of the valence offsets were within 0.38 eV, but 19 missed by over 1 eV, and the worst by 3.9 eV. Sorted afterwards, those with a face that is said to be made neutral by a partly filled plane, or with a warning of a field, did no better than predicting no change, and those with a gap of over 6 eV were about 1.2 eV off. The work and the dipole are unchecked. About a fifth of the library was added after this comparison: most of its magnets, ordered alloys and semimetals, every crystal of over 24 atoms, and those with Pr, Nd or a noble gas.", "properties": {"valence offset": {"bar": "missed, with a mean error in a change of 0.92 eV, against a bar of 0.35 and 1.76 for predicting no change", "least_change_taken_as_resolved": "0.95 eV"}, "conduction offset": {"bar": "missed, with a mean error in a change of 0.70 eV, against a bar of 0.35 and 1.42 for predicting no change", "least_change_taken_as_resolved": "0.95 eV"}}}, "warnings": ["InGaN₂ is a small ordered cell, which stands for a crystal whose mixed atoms are usually disordered. Its gap and band edges may differ from a random one's by a few tenths of an eV.", "Only those faces of SrNb₂O₆ that have small cells were tried, so it may have one of lower energy.", "Nothing tests how far the two crystals would react in time, or whether this interface could be grown. Other faces, endings or oxygen contents can give very different values."], "caution": "Some of these results are doubtful; see the notes after them.", "substrate": {"formula": "InGaN2", "space_group": "Pmc2_1", "lattice_lengths_A": [3.341, 5.848, 5.45], "face": "(110)", "cells_in_the_ending": 1, "outer_planes_before_relaxing": "InGaN₂, InGaN₂ at 1.0 Å, InGaN₂ at 3.0 Å", "on_the_relaxed_bare_face": "each element's outermost atom lies at a depth of 0.0 Å for N, 0.1 Å for In and 0.4 Å for Ga", "hse06_gap_eV": 1.59, "r2scan_rvv10_gap_without_spin_orbit_coupling_eV": 0.82, "spin_orbit_coupling_included": true, "bare_ionisation_energy_eV": 5.95, "bare_electron_affinity_eV": 4.36}, "film": {"formula": "SrNb2O6", "space_group": "P2_1/c", "lattice_lengths_A": [7.688, 5.586, 11.003], "face": "(101)", "cells_in_the_ending": 1, "outer_planes_before_relaxing": "O, O₂ at 0.6 Å, Nb₂O₂ at 1.0 Å, SrO at 1.5 Å (the cut goes through a plane of O₂, and leaves it partly filled, with O)", "on_the_relaxed_bare_face": "each element's outermost atom lies at a depth of 0.0 Å for O, 1.3 Å for Sr and 1.4 Å for Nb", "note": "The lattice lengths are the unstrained crystal's, and the bare levels the strained film's.", "hse06_gap_eV": 4.51, "r2scan_rvv10_gap_without_spin_orbit_coupling_eV": 3.51, "spin_orbit_coupling_included": true, "bare_ionisation_energy_eV": 8.41, "bare_electron_affinity_eV": 3.9}, "fit": "1 cell of SrNb₂O₆(101) on 2 of InGaN₂(110), with [010] along [001], in 73.4 Å² and 236 atoms; the film is strained by +0.1% and −2.5% in the plane and +1.3% along its normal", "values": {"valence_offset_eV": -2.45, "conduction_offset_eV": 0.46, "work_of_separation_J_per_m2": 1.67, "shortest_distance_across_A": 1.86, "interface_dipole_eV": 0.01, "alignment": "straddling (type I), with the lower conduction edge in InGaN₂ and the higher valence edge in InGaN₂"}, "standard_errors": {}, "definitions": {"valence_offset_eV": "The film's valence edge less the substrate's.", "conduction_offset_eV": "The film's conduction edge less the substrate's.", "work_of_separation_J_per_m2": "The energy to part the interface into two relaxed slabs, with the film still strained.", "shortest_distance_across_A": "The shortest distance between an atom of the substrate and one of the film.", "interface_dipole_eV": "How far joining raises the film's levels against the substrate's, from where a common vacuum level puts them."}, "search": ["the learned potential PET-MAD, with D3's dispersion, relaxed 32 placings, and has a work of separation of 1.57 J/m² for this one", "InGaN₂ ends, before relaxing and in one cell of its face, in InGaN₂, InGaN₂ at 1.0 Å, InGaN₂ at 3.0 Å", "SrNb₂O₆ ends, before relaxing and in one cell of its face, in O, O₂ at 0.6 Å, Nb₂O₂ at 1.0 Å, SrO at 1.5 Å (the cut goes through a plane of O₂, and leaves it partly filled, with O)", "InGaN₂'s indices are on its ordered cell's axes, and its (110) is the (10-10) face of its parent wurtzite"], "other_endings": [], "bonding": "shortest distance across 1.86 Å (O–Ga, the film's atom first); contacts within 1.17 times their covalent radii and 0.7 Å of both atoms' shortest: O–Ga 2.7 per nm² at 1.86–1.93 Å, O–In 2.7 per nm² at 2.10–2.16 Å, Nb–N 2.7 per nm² at 2.16–2.28 Å, Sr–N 1.4 per nm² at 2.76 Å, Sr–In 1.4 per nm² at 3.46 Å", "structure": {"cell_A": [[5.45, 0.0, 0.0], [0.0, 13.471, 0.0], [0.0, 0.0, 56.0]], "symbols": "N In Ga N N Ga In N N In Ga N N Ga In N N In Ga N N Ga In N N In Ga N N Ga In N N In Ga N N Ga In N N In Ga N N Ga In N N In Ga N N Ga In N N In Ga N N Ga In N N In Ga N N Ga In N N In Ga N N Ga In N N In Ga N N Ga In N N In Ga N N Ga In N N In Ga N N Ga In N N In Ga N N Ga In N N In Ga N N Ga In N N In Ga N N Ga In N O O O O Nb O Nb Sr O O Sr Nb O Nb O O O O O O O O Nb O Nb Sr O O Sr Nb O Nb O O O O O O O O Nb O Nb Sr O O Sr Nb O Nb O O O O O O O O Nb O Nb Sr O O Sr Nb O Nb O O O O O O O O Nb O Nb Sr O O Sr Nb O Nb O O O O O O O O Nb O Nb Sr O O Sr Nb O Nb O O O O", "substrate_atoms": 128, "positions_from_the_learned_potential_A": [[4.9, 2.8, 7.22], [2.86, 2.74, 7.31], [2.87, 6.05, 7.54], [4.65, 5.94, 7.2], [1.91, 4.49, 8.02], [5.41, 4.43, 8.05], [5.43, 0.95, 8.05], [2.13, 0.94, 8.2], [4.9, 4.47, 10.02], [2.73, 4.39, 10.08], [2.75, 0.98, 10.13], [4.67, 0.87, 10.11], [1.94, 6.16, 10.95], [5.44, 6.08, 11.0], [5.43, 2.64, 11.02], [2.16, 2.58, 11.08], [4.9, 6.12, 12.91], [2.73, 6.06, 12.94], [2.73, 2.63, 12.98], [4.68, 2.55, 13.03], [1.95, 1.09, 13.86], [0.01, 1.0, 13.91], [0.0, 4.31, 13.94], [2.17, 4.25, 13.98], [4.9, 1.04, 15.81], [2.73, 0.98, 15.84], [2.73, 4.29, 15.88], [4.68, 4.2, 15.93], [1.95, 2.75, 16.76], [0.01, 2.66, 16.81], [0.0, 5.96, 16.84], [2.17, 5.91, 16.88], [4.9, 2.7, 18.71], [2.73, 2.64, 18.74], [2.73, 5.95, 18.78], [4.68, 5.86, 18.83], [1.95, 4.4, 19.66], [0.01, 4.32, 19.71], [0.0, 0.88, 19.75], [2.17, 0.83, 19.78], [4.9, 4.36, 21.61], [2.73, 4.3, 21.64], [2.73, 0.87, 21.68], [4.68, 0.78, 21.73], [1.95, 6.06, 22.56], [0.01, 5.97, 22.61], [0.0, 2.54, 22.65], [2.17, 2.49, 22.68], [4.87, 6.02, 24.49], [2.69, 5.95, 24.6], [2.7, 2.55, 24.58], [4.64, 2.46, 24.62], [1.92, 1.0, 25.44], [5.43, 0.89, 25.42], [5.39, 4.23, 25.56], [2.11, 4.11, 25.61], [4.82, 0.85, 27.26], [2.66, 0.95, 27.45], [2.57, 4.2, 27.62], [4.52, 4.11, 27.54], [1.73, 2.64, 28.56], [5.31, 2.47, 28.1], [5.37, 5.88, 28.43], [2.0, 5.83, 28.37], [4.9, 9.53, 7.22], [2.86, 9.47, 7.31], [2.87, 12.79, 7.54], [4.65, 12.67, 7.2], [1.91, 11.23, 8.02], [5.41, 11.16, 8.05], [5.43, 7.68, 8.05], [2.13, 7.67, 8.2], [4.9, 11.2, 10.02], [2.73, 11.12, 10.08], [2.75, 7.71, 10.13], [4.67, 7.61, 10.11], [1.94, 12.89, 10.95], [5.44, 12.81, 11.0], [5.43, 9.37, 11.02], [2.16, 9.32, 11.08], [4.9, 12.86, 12.91], [2.73, 12.8, 12.94], [2.73, 9.37, 12.98], [4.68, 9.28, 13.03], [1.95, 7.82, 13.86], [0.01, 7.74, 13.91], [0.0, 11.04, 13.94], [2.17, 10.98, 13.98], [4.9, 7.78, 15.81], [2.73, 7.72, 15.84], [2.73, 11.02, 15.88], [4.68, 10.94, 15.93], [1.95, 9.48, 16.76], [0.01, 9.4, 16.81], [0.0, 12.7, 16.84], [2.17, 12.64, 16.88], [4.9, 9.43, 18.71], [2.73, 9.38, 18.74], [2.73, 12.68, 18.78], [4.68, 12.6, 18.83], [1.95, 11.14, 19.66], [0.01, 11.05, 19.71], [0.0, 7.62, 19.75], [2.17, 7.56, 19.78], [4.9, 11.09, 21.61], [2.73, 11.04, 21.64], [2.73, 7.6, 21.68], [4.68, 7.52, 21.73], [1.95, 12.8, 22.56], [0.01, 12.71, 22.61], [0.0, 9.28, 22.65], [2.17, 9.22, 22.68], [4.89, 12.73, 24.47], [2.72, 12.7, 24.56], [2.74, 9.25, 24.58], [4.69, 9.18, 24.62], [1.96, 7.75, 25.5], [0.01, 7.62, 25.48], [0.04, 10.94, 25.5], [2.21, 10.86, 25.59], [4.89, 7.68, 27.33], [2.72, 7.61, 27.54], [2.83, 10.97, 27.48], [4.78, 10.87, 27.52], [2.07, 9.44, 28.6], [0.14, 9.28, 28.22], [0.22, 12.62, 28.33], [2.33, 12.57, 28.39], [3.02, 8.06, 48.8], [1.46, 1.56, 48.44], [5.4, 4.35, 48.0], [2.41, 11.0, 47.92], [3.46, 7.17, 47.39], [4.28, 13.13, 47.82], [0.39, 0.68, 47.33], [3.25, 3.18, 47.48], [2.47, 5.55, 47.35], [5.37, 7.02, 47.16], [0.87, 9.4, 46.94], [3.17, 11.97, 46.66], [1.46, 13.04, 46.32], [0.6, 5.2, 46.59], [5.05, 1.96, 46.26], [2.95, 8.33, 46.05], [4.56, 10.85, 45.95], [1.67, 3.67, 45.65], [4.72, 4.54, 45.39], [2.14, 10.76, 45.18], [3.62, 13.29, 44.84], [1.33, 6.35, 44.76], [0.33, 2.88, 44.47], [5.27, 8.7, 44.54], [3.51, 9.66, 44.44], [0.4, 12.21, 44.12], [1.26, 1.29, 44.01], [3.96, 2.45, 43.82], [3.06, 4.85, 43.63], [0.77, 7.48, 43.43], [2.53, 8.49, 43.33], [3.13, 0.79, 43.35], [4.07, 10.81, 43.09], [0.74, 3.92, 42.99], [4.8, 6.42, 42.7], [2.07, 12.68, 42.38], [4.5, 13.46, 42.28], [1.78, 6.25, 41.96], [0.39, 8.75, 41.67], [2.51, 1.85, 41.57], [3.45, 11.84, 41.33], [4.03, 4.2, 41.3], [0.36, 5.17, 41.26], [3.48, 7.82, 41.01], [2.59, 10.23, 40.8], [5.31, 11.39, 40.68], [0.75, 0.32, 40.47], [3.08, 2.98, 40.21], [1.31, 3.95, 40.17], [0.73, 9.78, 40.15], [5.24, 6.3, 39.91], [3.11, 12.87, 39.81], [4.5, 1.89, 39.51], [1.78, 8.16, 39.2], [4.8, 8.94, 39.1], [2.07, 1.73, 38.78], [3.46, 4.23, 38.48], [1.34, 10.8, 38.39], [0.4, 7.32, 38.15], [5.27, 13.15, 38.12], [3.49, 0.65, 38.08], [0.38, 3.3, 37.82], [1.26, 5.71, 37.62], [3.99, 6.86, 37.49], [3.1, 9.27, 37.29], [0.77, 11.93, 37.03], [2.54, 12.9, 36.99], [3.12, 5.26, 36.96], [4.07, 1.78, 36.72], [0.74, 8.35, 36.63], [4.8, 10.85, 36.33], [2.07, 3.64, 36.02], [4.5, 4.42, 35.91], [1.78, 10.68, 35.6], [0.4, 13.16, 35.3], [2.5, 6.27, 35.18], [3.46, 2.81, 34.97], [4.01, 8.63, 34.91], [0.35, 9.58, 34.95], [3.46, 12.27, 34.66], [2.58, 1.22, 34.43], [5.35, 2.34, 34.3], [0.78, 4.75, 34.1], [3.07, 7.39, 33.83], [1.29, 8.39, 33.85], [0.72, 0.73, 33.8], [5.15, 10.7, 33.56], [3.22, 3.86, 33.46], [4.57, 6.39, 33.18], [1.75, 12.57, 32.82], [4.74, 13.39, 32.82], [2.15, 6.15, 32.39], [3.19, 8.52, 31.94], [1.47, 1.61, 31.91], [0.32, 11.73, 31.9], [5.43, 4.07, 31.79], [3.63, 5.1, 31.7], [0.4, 7.8, 31.58], [1.19, 10.22, 31.2], [3.81, 11.27, 31.17], [3.21, 0.18, 30.79], [0.93, 2.86, 30.71], [2.62, 3.93, 30.73], [3.07, 9.71, 30.53], [4.47, 6.1, 30.37], [0.26, 12.84, 30.41], [4.83, 2.11, 29.93], [4.65, 9.0, 29.8]], "relaxed_positions_A": [[4.9, 2.8, 7.22], [2.86, 2.74, 7.31], [2.87, 6.05, 7.54], [4.65, 5.94, 7.2], [1.91, 4.49, 8.02], [5.41, 4.43, 8.05], [5.43, 0.95, 8.05], [2.13, 0.94, 8.2], [4.9, 4.47, 10.02], [2.73, 4.39, 10.08], [2.75, 0.98, 10.13], [4.67, 0.87, 10.11], [1.94, 6.16, 10.95], [5.44, 6.08, 11.0], [5.43, 2.64, 11.02], [2.16, 2.58, 11.08], [4.9, 6.12, 12.91], [2.73, 6.06, 12.94], [2.73, 2.63, 12.98], [4.68, 2.55, 13.03], [1.95, 1.09, 13.86], [0.01, 1.0, 13.91], [0.0, 4.31, 13.94], [2.17, 4.25, 13.98], [4.9, 1.04, 15.81], [2.73, 0.98, 15.84], [2.73, 4.29, 15.88], [4.68, 4.2, 15.93], [1.95, 2.75, 16.76], [0.01, 2.66, 16.81], [0.0, 5.96, 16.84], [2.17, 5.91, 16.88], [4.9, 2.7, 18.71], [2.73, 2.64, 18.74], [2.73, 5.95, 18.78], [4.68, 5.86, 18.83], [1.95, 4.4, 19.66], [0.01, 4.32, 19.71], [0.0, 0.88, 19.75], [2.17, 0.83, 19.78], [4.9, 4.36, 21.61], [2.73, 4.3, 21.64], [2.73, 0.87, 21.68], [4.68, 0.78, 21.73], [1.95, 6.06, 22.56], [0.01, 5.97, 22.61], [0.0, 2.54, 22.65], [2.17, 2.49, 22.68], [4.87, 6.01, 24.49], [2.68, 5.95, 24.59], [2.7, 2.54, 24.58], [4.64, 2.46, 24.62], [1.92, 1.0, 25.45], [5.43, 0.88, 25.41], [5.39, 4.22, 25.56], [2.11, 4.11, 25.62], [4.83, 0.85, 27.26], [2.67, 0.96, 27.46], [2.58, 4.19, 27.62], [4.53, 4.11, 27.56], [1.73, 2.64, 28.58], [5.32, 2.47, 28.1], [5.38, 5.88, 28.42], [2.01, 5.83, 28.38], [4.9, 9.53, 7.22], [2.86, 9.47, 7.31], [2.87, 12.79, 7.54], [4.65, 12.67, 7.2], [1.91, 11.23, 8.02], [5.41, 11.16, 8.05], [5.43, 7.68, 8.05], [2.13, 7.67, 8.2], [4.9, 11.2, 10.02], [2.73, 11.12, 10.08], [2.75, 7.71, 10.13], [4.67, 7.61, 10.11], [1.94, 12.89, 10.95], [5.44, 12.81, 11.0], [5.43, 9.37, 11.02], [2.16, 9.32, 11.08], [4.9, 12.86, 12.91], [2.73, 12.8, 12.94], [2.73, 9.37, 12.98], [4.68, 9.28, 13.03], [1.95, 7.82, 13.86], [0.01, 7.74, 13.91], [0.0, 11.04, 13.94], [2.17, 10.98, 13.98], [4.9, 7.78, 15.81], [2.73, 7.72, 15.84], [2.73, 11.02, 15.88], [4.68, 10.94, 15.93], [1.95, 9.48, 16.76], [0.01, 9.4, 16.81], [0.0, 12.7, 16.84], [2.17, 12.64, 16.88], [4.9, 9.43, 18.71], [2.73, 9.38, 18.74], [2.73, 12.68, 18.78], [4.68, 12.6, 18.83], [1.95, 11.14, 19.66], [0.01, 11.05, 19.71], [0.0, 7.62, 19.75], [2.17, 7.56, 19.78], [4.9, 11.09, 21.61], [2.73, 11.04, 21.64], [2.73, 7.6, 21.68], [4.68, 7.52, 21.73], [1.95, 12.8, 22.56], [0.01, 12.71, 22.61], [0.0, 9.28, 22.65], [2.17, 9.22, 22.68], [4.89, 12.73, 24.48], [2.72, 12.7, 24.56], [2.75, 9.25, 24.58], [4.69, 9.18, 24.62], [1.96, 7.75, 25.5], [0.02, 7.62, 25.47], [0.04, 10.94, 25.5], [2.21, 10.86, 25.59], [4.9, 7.68, 27.33], [2.73, 7.62, 27.54], [2.83, 10.97, 27.48], [4.79, 10.86, 27.53], [2.08, 9.44, 28.62], [0.15, 9.27, 28.22], [0.22, 12.62, 28.32], [2.34, 12.57, 28.4], [3.03, 8.06, 48.8], [1.47, 1.56, 48.44], [5.4, 4.35, 48.0], [2.42, 11.0, 47.92], [3.47, 7.16, 47.39], [4.29, 13.12, 47.82], [0.39, 0.67, 47.33], [3.26, 3.18, 47.48], [2.48, 5.54, 47.35], [5.38, 7.02, 47.16], [0.87, 9.4, 46.94], [3.18, 11.97, 46.66], [1.47, 13.04, 46.32], [0.61, 5.2, 46.59], [5.06, 1.95, 46.26], [2.96, 8.33, 46.05], [4.57, 10.85, 45.95], [1.67, 3.67, 45.65], [4.73, 4.54, 45.39], [2.15, 10.75, 45.18], [3.63, 13.29, 44.84], [1.34, 6.34, 44.76], [0.34, 2.88, 44.47], [5.28, 8.7, 44.54], [3.51, 9.65, 44.44], [0.41, 12.21, 44.12], [1.26, 1.28, 44.01], [3.97, 2.45, 43.82], [3.07, 4.84, 43.63], [0.78, 7.47, 43.43], [2.54, 8.48, 43.33], [3.14, 0.79, 43.35], [4.07, 10.81, 43.09], [0.74, 3.91, 42.99], [4.8, 6.41, 42.7], [2.08, 12.67, 42.38], [4.51, 13.45, 42.28], [1.79, 6.24, 41.96], [0.39, 8.74, 41.67], [2.52, 1.85, 41.57], [3.46, 11.84, 41.33], [4.04, 4.19, 41.3], [0.37, 5.16, 41.26], [3.49, 7.82, 41.01], [2.59, 10.23, 40.8], [5.32, 11.38, 40.68], [0.76, 0.32, 40.47], [3.09, 2.98, 40.21], [1.31, 3.94, 40.18], [0.73, 9.77, 40.15], [5.24, 6.29, 39.91], [3.12, 12.86, 39.81], [4.51, 1.89, 39.51], [1.79, 8.16, 39.2], [4.81, 8.94, 39.1], [2.08, 1.72, 38.78], [3.47, 4.23, 38.48], [1.35, 10.8, 38.39], [0.41, 7.32, 38.15], [5.28, 13.15, 38.12], [3.5, 0.64, 38.08], [0.38, 3.3, 37.82], [1.27, 5.71, 37.62], [4.0, 6.86, 37.49], [3.11, 9.27, 37.29], [0.78, 11.93, 37.03], [2.55, 12.9, 36.99], [3.13, 5.25, 36.96], [4.07, 1.77, 36.72], [0.74, 8.35, 36.63], [4.8, 10.85, 36.33], [2.08, 3.63, 36.02], [4.51, 4.42, 35.91], [1.79, 10.68, 35.6], [0.41, 13.17, 35.31], [2.51, 6.28, 35.19], [3.47, 2.8, 34.95], [4.02, 8.62, 34.91], [0.35, 9.59, 34.93], [3.46, 12.26, 34.65], [2.59, 1.21, 34.43], [5.35, 2.34, 34.3], [0.79, 4.75, 34.1], [3.08, 7.38, 33.83], [1.3, 8.39, 33.85], [0.73, 0.72, 33.79], [5.15, 10.7, 33.55], [3.22, 3.84, 33.45], [4.59, 6.39, 33.18], [1.75, 12.58, 32.81], [4.74, 13.39, 32.82], [2.15, 6.14, 32.41], [3.19, 8.52, 31.95], [1.47, 1.62, 31.92], [0.32, 11.73, 31.87], [5.43, 4.08, 31.79], [3.64, 5.1, 31.68], [0.42, 7.79, 31.56], [1.21, 10.23, 31.21], [3.82, 11.27, 31.17], [3.22, 0.19, 30.78], [0.94, 2.87, 30.71], [2.62, 3.93, 30.73], [3.08, 9.7, 30.52], [4.45, 6.12, 30.37], [0.27, 12.86, 30.4], [4.84, 2.1, 29.93], [4.67, 9.0, 29.81]], "largest_force_eV_per_A": 0.069}, "notes_on_the_results": {"warnings": ["In the slab of SrNb₂O₆, the elements' potentials have shifted from the bulk's by amounts that differ by 0.27 eV, and their mean places its edges.", "SrNb₂O₆'s bare levels, and so the dipole, are those of its partly filled plane, and may be far from a real surface's. So may the line-up, where the crystals hardly bond."]}, "run_times": ["structure search with the learned potential PET-MAD and D3 (236 atoms): 861 s on 16 vCPUs (AMD EPYC).", "r²SCAN+rVV10 potentials and edges of a bulk crystal in our DFT code, 2 runs (8 to 36 atoms): 4 to 17 s each on 16 vCPUs (AMD EPYC).", "HSE06 band edges of a bulk crystal in our DFT code (8 atoms): 22 s on 16 vCPUs (AMD EPYC).", "HSE06 band edges of a bulk crystal in our DFT code (36 atoms): 12 s on 60 vCPUs (AMD EPYC).", "r²SCAN+rVV10 relaxation of a slab in our DFT code, 3 runs (108 to 236 atoms): 122 to 1,266 s each on 16 vCPUs (AMD EPYC, Intel Xeon).", "r²SCAN+rVV10 single point of a slab in our DFT code, 3 runs (108 to 236 atoms): 78 to 319 s each on 16 vCPUs (AMD EPYC)."]}